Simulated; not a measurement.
{"property": "local vibrational modes of a defect", "host": "wurtzite AlN", "formula": "AlN", "defect": "an interstitial C", "symbol": "C_i", "charge": "0", "space_group_of_the_host": "P6_3mc", "series": ["Local modes of an interstitial atom in wurtzite AlN", "Local modes of C_i in wurtzite AlN, by charge", "Local modes of C_i(0) across hosts"], "method": "Every value is calculated by DFT, and not measured, in the plane-wave PAW program VASP 6.6.1, and is in the meta-GGA r²SCAN unless it's under another method's name. The cell has 72 sites, on the lattice of r²SCAN in our DFT code, with one mean-value k-point, a cutoff of 500 eV and the PAW files Al, C_GW_new and N_GW_new. Each run began with a rough one in PBEsol. The form and spin that it starts from were the lowest at this charge in HSE06, in a search of many sites, shapes and spins in our DFT code, in which this charge is stable for some Fermi levels. That leaves out states whose carrier spreads into the host's bands. Such a search misses a lower form in about 4% of cases. r²SCAN relaxed that start, and moved the light atom (C#1) by ±0.02 Å along three axes. The other force constants began as the perfect supercell's in r²SCAN, with guessed springs for new bonds. Those that a local mode needs were then calculated, by further moves along it, until at least 95% of it lay along calculated moves. That analysis is by our own code. To compare methods, the screened hybrid HSE06 and the GGAs PBEsol and RPBE were each set to relax the defect in that cell, and to move it there along the highest of those modes, up to three (only the highest of a degenerate set), allowing for a small change in their shape. All keep that one lattice. Each method's own would change its values. There is no dispersion term, spin–orbit coupling, temperature or zero-point expansion of the lattice.", "lab_check": "For modes of heavier atoms, r²SCAN passed a check against 45 measured lines in semiconductors, with none in an oxide. It found no mode for one. Its harmonic values of the rest were 2.0% off on average and 9% at worst, and its changes between defects in one host were 8% off, with the right sign in 269 of the 270 that were over 3%. HSE06 was about 2% off, and PBEsol and RPBE 3 to 4% too low. Over both H and heavier atoms, 45 isotope shifts were 4.6% off. Most of the measured lines were read in abstracts, reviews and tables, and no mode in a gap of the host's bands was among them.", "known_error": "In 95 defects in oxides, nitrides and other crystals with wide gaps, a cell of about twice this size changed local modes by 0.5% on average and 2.6% at most, but for one that relaxed otherwise. A 2×2×2 k-mesh changed those of about 120 defects by 0.2% on average and 3% at most. Harder PAW files at 950 eV changed 115 defects' modes by 0.5% on average and 7% at most. Moving every atom changed three defects' by at most 0.2%. A mode near a band's edge can count as local in one cell and not in another, and one can be missed if it's weakly localised, above all in a gap, or if it lies mostly on a displaced neighbour. Under 1,000 cm⁻¹ HSE06's values, which come from its forces, are now and then rough. ", "definitions": "A local mode here lies outside the perfect crystal's phonon bands (over 1% above their top, or in a gap and 2.5% clear of them), and has at least 30% of its kinetic energy on the light atoms and their neighbours. The defect's other atoms may have modes of their own, which are given apart, and only where they were calculated and lie over 2% above the bands. The point group is that of the atoms within about 3 Å of the defect, to 0.05 Å. Modes that it makes degenerate are given as one, at their mean, since the cell's shape and its k-points can split them, and can lower the point group too. Wavenumbers are harmonic unless they're called anharmonic, and are for each element's commonest isotope. Whether a mode shows in infrared absorption or Raman scattering isn't calculated. A light atom's force constants and own wavenumbers are with every other atom held, along its three principal axes, and aren't lines of a spectrum. Its quartiles are those of the wavenumbers among which its kinetic energy along that axis is shared once all atoms move. Inside the host's bands these are rough, since they rest mostly on the perfect crystal's force constants, and are no sharp lines. A small v is a vacancy.", "notes": ["In the search another spin lay within about 0.1 eV, so its spin is undecided."], "structure_in_r²SCAN": {"shape": "One C lies 0.59 Å from a 4-fold site of N, with 1 N at 1.31 Å and 3 Al at 1.91 to 2.27 Å. Of the host's other atoms, these have drawn apart: Al–N from 1.89 to 2.65 Å and Al–N from 1.89 to 2.66 Å.", "point_group": "Cs", "atoms_Å": {"C#1": "0.000 0.000 0.000", "N#2": "-0.691 -0.388 -1.044", "Al#3": "1.537 -1.112 0.225", "Al#4": "-0.207 1.889 0.224", "Al#5": "-1.965 -1.128 0.084"}, "largest_force_left_eV/Å": 0.008}, "electrons_in_r²SCAN": {"net_spin_μB": 2, "moments_in_the_atoms'_spheres_μB": {"C#1": 0.49, "N#2": 0.5}, "least_gap_within_one_spin_at_the_k_point_eV": 3.62, "energies_of_other_net_spins_above_it_unrelaxed_eV": {"0 μB, with every electron paired (opposed spins weren't tried, and may lie lower)": 0.82, "4 μB": 5.81}}, "top_of_the_host's_phonon_bands_in_r²SCAN": "898 cm⁻¹, from the force constants of a perfect cell of 160 sites. Those lack the long-range field of the longest longitudinal optical waves, which may lie higher, or in a gap. Without that field a gap among the optical bands can also close, and a mode in it then isn't listed.", "local_modes": [{"r²SCAN_wavenumber_cm⁻¹": 1535, "degeneracy": 1, "lies": "71% above the host's phonon bands", "motion": "It mainly stretches N#2–C#1.", "shares_of_its_kinetic_energy": {"N#2": 0.51, "C#1": 0.49}, "moves_for_a_longest_of_1": {"C#1": "0.54 0.30 0.79", "N#2": "-0.41 -0.23 -0.81"}, "changes_of_bonds_with_those_moves": {"C#1–N#2": 1.93, "C#1–Al#3": -0.37, "C#1–Al#4": -0.35, "C#1–Al#5": 0.6}, "direction_of_C#1's_move": "38° from the c axis", "isotopes_in_r²SCAN": [{"change": "¹³C in place of ¹²C at C#1", "wavenumber_cm⁻¹": 1506, "shift_cm⁻¹": -29.1}, {"change": "¹⁵N in place of ¹⁴N at N#2", "wavenumber_cm⁻¹": 1509, "shift_cm⁻¹": -25.9}], "by_method_cm⁻¹": {"r²SCAN": 1535, "HSE06": 1584, "PBEsol": 1531, "RPBE": 1519, "r²SCAN on a shifted 2×2×2 k-mesh": 1540}, "methods'_range_as_%_of_their_mean": 4.2}], "light_atoms_in_r²SCAN": [{"atom": "C#1", "neighbours_Å": {"N#2": 1.311, "Al#3": 1.911, "Al#4": 1.913, "Al#5": 2.267}, "principal_axes": [{"axis": "-0.55 -0.30 -0.78", "force_constant_eV/Å²": 56.0, "own_wavenumber_cm⁻¹": 1127, "quartiles_cm⁻¹": [390, 850, 1530]}, {"axis": "0.50 -0.87 -0.01", "force_constant_eV/Å²": 23.2, "own_wavenumber_cm⁻¹": 725, "quartiles_cm⁻¹": [650, 790, 850]}, {"axis": "-0.67 -0.39 0.62", "force_constant_eV/Å²": 6.39, "own_wavenumber_cm⁻¹": 381, "quartiles_cm⁻¹": [240, 310, 430]}]}], "bonds_by_method_Å": {"C#1–N#2": {"r²SCAN": 1.311, "HSE06": 1.303, "PBEsol": 1.311, "RPBE": 1.316, "r²SCAN on a shifted 2×2×2 k-mesh": 1.311}}, "host_crystal": {"primitive_cell_Å": ["3.1071 0.0000 0.0000", "-1.5536 2.6908 0.0000", "0.0000 0.0000 4.9789"], "supercell_matrices": {"72 sites": [[-3, -1, -1], [3, 1, -1], [0, -3, 1]]}}, "run_times": ["r²SCAN relaxation, force constants and local modes, in VASP, in the small cell (73 atoms): 1,757 s on 16 vCPUs (AMD EPYC).", "HSE06 relaxation and displacements, in VASP, in the small cell (73 atoms): 671 s on 32 vCPUs (AMD EPYC).", "PBEsol relaxation and displacements, in VASP, in the small cell (73 atoms): 190 s on 16 vCPUs (AMD EPYC).", "RPBE relaxation and displacements, in VASP, in the small cell (73 atoms): 213 s on 16 vCPUs (AMD EPYC).", "r²SCAN relaxation and displacements, in VASP, in the small cell, on a 2×2×2 k-mesh (73 atoms): 732 s on 16 vCPUs (AMD EPYC).", "r²SCAN single point at another spin, in VASP, in the small cell, 2 runs (73 atoms): 97 to 98 s each on 16 vCPUs (AMD EPYC)."]}